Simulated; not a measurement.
{"formula": "Y2Sc3In4", "space_group": "Pnma", "property": "orbital make-up of the electronic states", "method": {"name": "r²SCAN, with Löwdin's projections of the states", "program": "our DFT code", "known_error": "In our tests on 61 crystals, our DFT code and VASP agreed within 0.05 eV on a centre and 1 point on a share nine times in ten, but another choice of orbitals often changes a share by 10 to 60% of itself, and typically moves a centre by 0.1 eV, or by 0.3 for an early metal's d and 0.7 for a metal's p."}, "notes": ["Our DFT code projects the states on free atoms' orbitals, made orthogonal by Löwdin's method, and our own script averages over energy, so counts and shares are approximate.", "A shell's centre is the mean energy of the middle 80% of its filled states, over all its element's atoms, and its marks are the means around their 10% and 90% points. Its count includes its share of the bonds, so a formally empty shell has one too.", "Energies are from the Fermi level, and states are counted down to −17 eV. A shell may have gaps between its marks, so its centre is a mean and needn't be a level. Weight in a distant band can pull a mark far out, and the centre too.", "Densities of states are of both spins, and are converged to about 5%, except beside narrow peaks and in dips. Those at the Fermi level are averaged over about 0.1 eV, so beside a steep edge they take in its tail.", "The rest of the states lies in shells that aren't named, such as most elements' outer s, or in no orbital, as between the atoms. Most metals' empty p shells aren't projected on, so their neighbours' counts and shares take in part of that weight.", "The d shells of Y and Sc are wide enough to take in part of the neighbours' states, so their weight in the filled states and at the Fermi level can be too high.", "These states are calculated without spin–orbit coupling, which would split In 5p."], "structure": {"cell": {"a": 7.663, "b": 15.09, "c": 7.957}, "sites": [["Y", "8d", 0.0019, 0.0938, 0.1798], ["Sc", "4c", 0.3353, 0.25, 0.9959], ["Sc", "8d", 0.1653, 0.1263, 0.6654], ["In", "4c", 0.2061, 0.25, 0.3603], ["In", "4c", 0.4693, 0.25, 0.6193], ["In", "8d", 0.1732, 0.5409, 0.4607]], "relaxed_in": "r²SCAN", "starting_structure": "a guess, made by putting other elements into another crystal's structure, and relaxing or resizing it with learned potentials"}, "values": {"filled_shells": {"Y 4d": {"electrons_per_atom": 1.9, "centre_eV": -1.48, "lower_mark_eV": -5.2, "upper_mark_eV": -0.2}, "Sc 3d": {"electrons_per_atom": 1.7, "centre_eV": -1.13, "lower_mark_eV": -4.2, "upper_mark_eV": -0.2}, "In 5s": {"electrons_per_atom": 1.2, "centre_eV": -5.57, "lower_mark_eV": -7.1, "upper_mark_eV": -3.1}, "In 5p": {"electrons_per_atom": 2.6, "centre_eV": -1.6, "lower_mark_eV": -4.4, "upper_mark_eV": -0.4}}, "states_at_the_fermi_level_per_eV_per_atom": 0.7, "mean_states_per_eV_per_atom_in_ranges_from_the_fermi_level": {"−1.5 to 0 eV": 0.91, "−0.3 to 0 eV": 0.8, "0 to 0.3 eV": 0.42, "0 to 1.5 eV": 0.78}, "shares_at_the_fermi_level_percent": {"Sc 3d": 41, "In 5p": 30, "Y 4d": 25, "In 5s": 1, "the rest": 3}, "states_at_the_fermi_level_per_eV_per_atom_of_its_element": {"Y 4d": 0.79, "Sc 3d": 0.87, "In 5s": 0.011, "In 5p": 0.48}}, "ground_state": {"method": "r²SCAN", "program": "our DFT code", "energy_above_hull_meV_per_atom": 0, "magnetic_order": "none"}, "notes_on_the_results": {"notes": ["Within 1.5 eV of the Fermi level the density of states, per eV and atom and averaged over about 0.1 eV, is highest (1.33) at −0.40 eV. It stays above half of that from −1.28 to +0.03 eV. Within 1.5 eV of the Fermi level it is lowest (0.33) at +0.20 eV."]}, "run_times": {"this_property": ["Our DFT code, r²SCAN single point with density of states (36 atoms, 75 k-points, 405-point k-mesh for the density of states): 4.2 min on 16 vCPUs (Intel Xeon)."]}}